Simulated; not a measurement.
{"formula": "BaGe6N8", "space_group": "Imm2", "property": "effective masses", "method": {"name": "r²SCAN without spin–orbit coupling or phonons, as the bare bands' conductivity masses, averaged over each edge's carriers at 300 K", "program": "The DFT code and BoltzTraP2 26.3.1", "known_error": "In our tests against HSE06 with spin–orbit coupling, r²SCAN's mean masses were 8% off for the electrons of 12 semiconductors and 13% off for the holes of nine, which were mostly too light."}, "notes": ["A carrier's mass is the harmonic mean over directions.", "The distance to the next band is the least at one k-point, among the states within 0.1 eV of the edge.", "Coordinates of k are in the reciprocal axes of the conventional cell.", "The remaining notes are on the crystal's structure and ground state.", "The gap in r²SCAN is typically 20 to 30% too narrow, by our tests."], "structure": {"cell": {"a": 8.325, "b": 9.773, "c": 5.105}, "sites": [["Ba", "2a", 0, 0, 0], ["Ge", "4d", 0, 0.3748, 0.4695], ["Ge", "8e", 0.2038, 0.3406, 0.9787], ["N", "4c", 0.2018, 0, 0.5572], ["N", "4d", 0, 0.3113, 0.1279], ["N", "8e", 0.185, 0.3061, 0.622]], "relaxed_in": "r²SCAN", "starting_structure": "a guess, made by putting other elements into another crystal's structure, and relaxing or resizing it with learned potentials"}, "values": {"electron_mass_mₑ": 0.83, "electron_masses_by_direction_mₑ": {"along a": 0.62, "along b": 0.87, "along c": 1.1}, "electron_density_of_states_mass_mₑ": 1.5, "effective_density_of_conduction_states_at_300_K_per_cm3": 4.4e+19, "conduction_bottom_at": "near k = (0, 1, 0.22)", "distance_to_the_next_conduction_band_eV": 0.24, "hole_mass_mₑ": 1.7, "hole_masses_by_direction_mₑ": {"along a": 0.74, "along b": 4.2, "along c": 5.7}, "hole_density_of_states_mass_mₑ": 3.9, "effective_density_of_valence_states_at_300_K_per_cm3": 1.9e+20, "valence_top_at": "zone-boundary point k = (0.5, 0.5, 0)", "distance_to_the_next_valence_band_eV": 0.17}, "ground_state": {"method": "r²SCAN", "program": "dft", "energy_above_hull_meV_per_atom": 0, "magnetic_order": "none"}, "run_times": {"this_property": ["r²SCAN single point with band energies, 3 runs (15 atoms, 45 k-points): from 13 s (bands at 1 k-point) to 30 s (bands at 54 k-points) on 4 vCPUs (AMD EPYC), summing to 69 s.", "r²SCAN single point with band energies, 4 runs (15 atoms, 45 k-points): from 14 s (bands at 260 k-points) to 33 s (bands at 320 k-points) on 16 vCPUs (AMD EPYC), summing to 98 s.", "BoltzTraP2, band interpolation and Boltzmann transport (15 atoms, 5 bands, 601 irreducible k-points): 23 s on 4 vCPUs (AMD EPYC).", "Together these used 32 vCPU-minutes."]}}